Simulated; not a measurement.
{"reaction": "Hf(CH3O)3Cp + SiH(OSiH3)3 → HfH(CH3O)3 + Si(OSiH3)3(cyclo[CHCHCHCHCH])", "site": "SiH(OSiH3)3 stands for a hydride. The surface is silica.", "what": "Exchange. It breaks Hf–C and Si–H, and makes Hf–H and Si–C.", "abbreviations": {"Cp": "cyclopentadienyl, C5H5"}, "about": "In area-selective deposition, unwanted growth often starts at a few sites or flaws of the surface that should stay bare. This is one first reaction at such a site, of a precursor, a fragment of one, an inhibitor, a co-reactant or a by-product. The second reactant is a small molecule that stands for one site of a surface, and its other groups only cap the bonds that would go on into the solid. It's free in the gas, so it lacks the solid's stiffness, crowding and neighbouring sites, and a cap that bends round and binds can set a value or a trend. Each molecule is taken as a monomer, though some dimerise, as many of Al's do. The entropies and rates are those of two free molecules, so they don't give a chance of sticking to a surface. The reaction was listed by rule, so the same pair may react faster in another way, and its molecules may never have been made. A complex may be held by a cap, and needn't be the lowest. Formulas show which atoms were joined at the start, and no multiple bonds.", "method": {"program": "PySCF 2.15.1, in Gaussian basis sets with density fitting. Elements beyond Kr have scalar-relativistic core potentials, and lighter ones no relativity.", "search": "The learned potential OrbMol-v2 searched each molecule's shapes, conformers and spins. It sought the path from random guesses with the bonds half made, and by drawing the free molecules together, and followed each saddle down on both sides. Isomers of one complex are taken to interconvert freely.", "structures": "The lowest few forms of each molecule and the lowest path's saddles were relaxed in ωB97X-D3(BJ), in def2-TZVP with def2-SVP on C and H. So were that path's intermediates, and the reactants' complex and the deepest one where the potential binds them by over 34 kJ/mol, in one whole spin. That functional also gave the harmonic vibrations (by finite differences), the dipoles, the Mayer bond orders and the Hirshfeld charges, whose free atoms are spherical, spin-restricted Hartree–Fock ones.", "energies": "Single points on those structures in def2-TZVPD, with no counterpoise correction. ωB97M-V is the main method, and each molecule has the spin that is lowest in it. Open shells are unrestricted, and so is a singlet saddle, pair's complex or molecule with a partly filled d shell, where ωB97X-D3(BJ) finds that lower. Those states were tested for stability only in that functional, from which the others start. The d⁰ molecules of Cr, Ru and Os were tested too, unless a doubt says otherwise, but are taken as open shells only where all four functionals prefer that by 8 kJ/mol or more, since exact exchange favours it. Other singlet molecules are restricted and untested. r²SCAN has no exact exchange, and usually puts barriers too low. Spin–orbit coupling is left out, but for the levels of free O, OH and halogen atoms, which are from separate first-order PBE0 runs in our DFT code.", "thermal_terms": "Ideal gases at 1 bar, of rigid rotors with unscaled harmonic vibrations, each in one conformer. The entropy of modes under about 100 cm⁻¹ is damped by Grimme's formula. All the methods share these terms.", "rates": "Transition-state theory from the free reactants over each saddle, with Eckart's tunnelling. That is in series with their meeting, as hard spheres 5 Å across, and with the products' parting, by detailed balance with such a meeting (or for a single product, with its falling apart at kT/h). They're forward rates, in the limit of high pressure, with any complex in a steady state. An error of 10 kJ/mol changes one eightfold at 300 °C. The shared entropies' error can be tenfold too, and isn't in the spread."}, "known_errors": ["Against measurements on small molecules, ωB97M-V missed three of our five marks. Its reaction enthalpies are off by 7 kJ/mol on average (8%) in 27 cases with no transition metal, which passed, and by 20 (24%) in 14 with one, which missed. Its 16 rates of abstraction are off threefold on average, which passed. Its 12 other rates are off twentyfold, and their changes between like cases by 106%, which missed. The worst are its only two of transition metals: Ti(NMe2)4 with NH3 is ten million times too slow, for no known reason, and Fe(CO)4 with H2, which changes spin, 20,000 times too fast. Its 20 activation energies are off by 7 kJ/mol (42%), which missed. In that order CCSD(T), which lacks that Ti case, is off by 6%, 16%, elevenfold, eightfold and 21%. Four more cases have no calculated rate. Nearly all the rates are of silanes and germanes, and none is of Mo, W, Ru, Rh or Ir, nor of an exchange between centres, a silylation, an addition to an oxo or a transfer of O.", "In 47 random cases with a rate, most of them small, a separate search from other random starts gave one over ten times higher in 1 (2%), by 300,000 times, and over ten times lower in 2.", "DFT refines only the potential's lowest saddle for a stage, unless that fails. ", "No site's model was checked against a measurement on a surface. So a small difference between two sites may be chance."], "molecules": {"Hf(CH3O)3Cp": {"spin": "singlet", "reacting_bonds": ["Hf–C 2.51 Å, order 0.32; summed over that group's 5 donor atoms, 1.56"], "charges_e": ["Hf +0.73"], "dipole_D": 1.52, "symmetry_number": 1}, "SiH(OSiH3)3": {"spin": "singlet", "reacting_bonds": ["Si–H 1.47 Å, order 0.97"], "charges_e": ["Si +0.56"], "dipole_D": 0.9, "symmetry_number": 3}, "HfH(CH3O)3": {"spin": "singlet", "reacting_bonds": ["Hf–H 1.87 Å, order 0.95"], "charges_e": ["Hf +0.79"], "dipole_D": 2.86, "symmetry_number": 3}, "Si(OSiH3)3(cyclo[CHCHCHCHCH])": {"spin": "singlet", "reacting_bonds": ["Si–C 1.87 Å, order 0.98"], "charges_e": ["Si +0.56"], "dipole_D": 0.71, "symmetry_number": 1}}, "reaction_enthalpy_at_298_K_kJ_mol": {"ωB97M-V": 130.1, "PW6B95-D3(BJ)": 140.1, "PBE0-D3(BJ)": 128.9, "r²SCAN-D4": 131.9, "range": "11.2 kJ/mol, 8% of their mean size", "signs": "agree"}, "of_which_zero_point_kJ_mol": -6.4, "reaction_entropy_at_298_K_J_mol_K": 7.8, "ωB97M-V_reaction_free_energy_at_1_bar_kJ_mol": {"100 °C": 127.0, "200 °C": 125.8, "300 °C": 124.4, "400 °C": 123.0}, "paths": [{"whole_spin": "singlet", "tries": 224, "path": "The lowest found. A lower one may exist.", "stages": [{"saddle_between": "the reactants' complex and the products' complex, by descents on the potential, whose saddle is like this one", "imaginary_mode_cm-1": "85i", "enthalpy_over_the_free_reactants_at_298_K_kJ_mol": {"ωB97M-V": 95.5, "PW6B95-D3(BJ)": 91.1, "PBE0-D3(BJ)": 90.6, "r²SCAN-D4": 90.9, "range": "4.9 kJ/mol, 5% of their mean size", "signs": "agree"}, "of_which_zero_point_kJ_mol": 5.3, "entropy_at_298_K_J_mol_K": -230.5, "parting": ["Hf–C 2.50 Å, order 0.42; summed over that group's 5 donor atoms, 0.65", "Si–H 1.51 Å, order 0.72"], "forming": ["Hf–H 2.18 Å, order 0.23", "Si–C 2.56 Å, order 0.27"], "other_bonds_between_the_two": ["Hf–Si 2.98 Å, order 0.15", "Hf–O 2.30 Å, order 0.28", "C–Si 2.60 Å, order 0.25"], "charge_on_the_first_reactants_atoms_e": 0.04, "structure_Å": "Hf 0.00 0.00 0.00; C 0.63 0.10 3.25; H 1.23 0.97 3.55; H 1.15 -0.81 3.58; H -0.34 0.15 3.78; O 0.43 0.09 1.87; C 2.19 2.30 -0.25; H 1.85 3.35 -0.35; H 2.49 2.14 0.80; H 3.08 2.17 -0.90; O 1.17 1.42 -0.64; C 1.55 -2.78 0.11; H 1.05 -3.76 0.07; H 1.84 -2.58 1.15; H 2.48 -2.84 -0.50; O 0.70 -1.78 -0.39; C -3.52 1.42 0.49; H -3.88 2.43 0.70; C -3.87 0.63 -0.64; H -4.60 0.89 -1.40; C -3.16 -0.59 -0.56; H -3.29 -1.45 -1.22; C -2.36 -0.56 0.62; H -1.90 -1.44 1.09; C -2.60 0.70 1.26; H -2.15 1.03 2.20; Si -0.43 3.48 -2.68; H -0.97 4.62 -3.47; H -0.51 3.81 -1.24; H 0.98 3.25 -3.08; O -1.36 2.17 -3.03; Si -1.82 0.82 -2.22; H -1.51 1.34 -0.83; O -2.90 0.20 -3.28; Si -3.33 0.75 -4.78; H -4.29 -0.24 -5.33; H -2.15 0.83 -5.68; H -3.98 2.08 -4.69; O -0.58 -0.32 -2.20; Si -0.23 -1.71 -3.05; H -0.74 -1.49 -4.43; H -0.93 -2.87 -2.46; H 1.23 -1.90 -3.11"}], "lowest_complexes_found": [{"what": "the reactants' complex", "enthalpy_over_the_free_reactants_at_298_K_kJ_mol": {"ωB97M-V": -58.5, "PW6B95-D3(BJ)": -57.3, "PBE0-D3(BJ)": -48.3, "r²SCAN-D4": -47.4, "range": "11.1 kJ/mol, 21% of their mean size", "signs": "agree"}, "entropy_at_298_K_J_mol_K": -241.7, "parting": ["Hf–C 2.49 Å, order 0.36; summed over that group's 5 donor atoms, 1.75", "Si–H 1.47 Å, order 0.97"], "forming": ["Hf–H 3.50 Å, order 0.00", "Si–C 3.80 Å, order 0.00"], "other_bonds_between_the_two": ["Hf–O 2.27 Å, order 0.31", "O–Si 1.92 Å, order 0.55"], "charge_on_the_first_reactants_atoms_e": 0.2}]}], "rates": {"°C": [100, 200, 300, 400], "log10_rate_constant_cm3_per_molecule_and_s": {"ωB97M-V": [-31.8, -28.7, -26.7, -25.2], "PW6B95-D3(BJ)": [-31.2, -28.2, -26.3, -24.8], "PBE0-D3(BJ)": [-31.1, -28.2, -26.2, -24.8], "r²SCAN-D4": [-31.1, -28.2, -26.2, -24.8], "range": [0.7, 0.5, 0.5, 0.4]}, "ωB97M-V_log10_chance_per_collision": [-22.1, -19.1, -17.1, -15.6], "ωB97M-V_limited_at_300_°C_by": "a saddle", "ωB97M-V_tunnelling_factor_at_the_highest_saddle": [1.0, 1.0, 1.0, 1.0]}, "doubts": ["Some of these results are doubtful; see the notes after them."], "notes_on_the_results": {"doubts": ["The highest saddle is also held by another of the model's groups (Hf–O 2.30 Å, order 0.28). Unless that is a neighbouring group of the site itself, a surface may not offer it, so the saddle may lie too low."]}, "run_times": ["search over shapes, conformers and spins, with the learned potential OrbMol-v2, 2 runs (26 atoms): 138 to 172 s each on 16 vCPUs (AMD EPYC).", "ωB97X-D3(BJ) relaxations and vibrations, and single points in four functionals, in PySCF, 2 runs (26 atoms): 2,390 to 2,479 s each on 16 vCPUs (AMD EPYC).", "search over shapes, conformers and spins, with the learned potential OrbMol-v2, 2 runs (17 atoms): 34 to 73 s each on 4 vCPUs (AMD EPYC, Intel Xeon).", "ωB97X-D3(BJ) relaxations and vibrations, and single points in four functionals, in PySCF, 2 runs (17 atoms): 658 to 1,118 s each on 8 vCPUs (AMD EPYC).", "search for a reaction's path, with the learned potential OrbMol-v2 (43 atoms): 3,190 s on 16 vCPUs (Intel Xeon).", "ωB97X-D3(BJ) saddle search and vibrations, and single points in four functionals, in PySCF (43 atoms): 14,986 s on 32 vCPUs (Intel Xeon).", "ωB97X-D3(BJ) relaxation of a complex, its vibrations, and single points in four functionals, in PySCF (43 atoms): 17,334 s on 32 vCPUs (AMD EPYC).", "search for a reaction's path, with the learned potential OrbMol-v2 (43 atoms): 4,762 s on 32 vCPUs (AMD EPYC)."]}